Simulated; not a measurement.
{"title": "Diffusion of W through NbB₂, as an interstitial", "series": ["Guests in NbB₂, between the sites", "W in conducting borides, oxides and phosphides, between the sites"], "method": "Plane-wave PAW DFT in our DFT code, in a neutral periodic cell of the ideal crystal, of fixed size, at 0 K, with no zero-point energy or spin–orbit coupling. The learned potential PET-OMat-S 1.0 proposed starting structures, and gives none of the values. r²SCAN relaxed them with quicker settings: a 2×2×2 k-mesh, a smearing of 0.2 eV, coarser grids, larger cores for a host's late metals, and plane waves that fade out around 390 eV. r²SCAN's energies are single points at those structures, on a 6×6×5 mesh (interpolated from a coarser one) with that cutoff at 390 eV and a search for lower electronic and magnetic states, and are extrapolated from a smearing of 0.1 eV to none. PBEsol, RPBE and optB86b-vdW gave single points on the coarse mesh, with spin only where r²SCAN has moments and with those structures stretched to each one's own lattice, and take r²SCAN's correction for the mesh.", "search": "The potential found 40 forms and tried 161 paths between them. r²SCAN then made 37 relaxations, screened the saddles that could matter by single points, and made 38 climbing-image elastic bands, from bent starts. No saddle's vibrations were calculated. The search lets the guest push out a host atom that stays near, but adds no other defect to the ideal crystal. This is diffusion through the perfect lattice, while in a real film grain boundaries are often much faster.", "definitions": "The migration barrier is the highest saddle of the lowest path found on which the guest can travel without end, over the defect's lowest form. The highest saddle over the guest's own element is the solution energy plus the barrier. The guest comes from body-centred cubic W. A relaxation volume is by how much the defect would swell the crystal at a fixed shape (which the bulk modulus also assumes), and directions are on the conventional cell's three axes.", "known_errors": "Interstitials' barriers in compounds haven't been checked against measurements. In tests, a final mesh 1.6 times as dense moved 9 barriers by 0.01 eV on average (0.4% of their size, and 0.03 eV at most), and 21 vacancies' formation energies by 0.03 eV on average (1.4% of their size, and 0.13 eV at most). Cells of twice the size moved 14 barriers by 0.09 eV on average (3.0% of their size, and 0.39 eV at most), and 12 vacancies' formation energies by 0.07 eV on average (2.3% of their size, and 0.29 eV at most). VASP in our DFT code's place moved 7 barriers by 0.01 eV on average (0.3% of their size, and 0.02 eV at most), and 4 vacancies' formation energies by 0.01 eV on average (0.3% of their size, and 0.02 eV at most). The search can miss a lower path or form. Of 53 routes that a test searched again, twice as hard and with other potentials, 4 ended with a saddle or a resting form over 0.1 eV lower, and 2 with one that much higher, by up to 23% of the barrier. ", "doubts": ["Some of these results are doubtful; see the notes after them."], "host": {"name": "NbB₂", "structure": "AlB₂ type", "space_group": "P6/mmm (191)", "r²SCAN lattice constants, Å": [3.102, 3.102, 3.324], "r²SCAN bulk modulus, GPa": 297, "supercell": "192 sites, at least 12.41 Å from their images", "formation energy, eV per atom": {"r²SCAN": -0.75, "PBEsol": -0.79, "RPBE": -0.71, "optB86b-vdW": -0.74}, "r²SCAN mean Bader charges, e": {"Nb": 1.42, "B": -0.71}}, "values": {"migration barrier, eV": {"r²SCAN": 2.14, "PBEsol": 2.13, "RPBE": 1.99, "optB86b-vdW": 2.11}, "solution energy, eV": {"r²SCAN": 10.42, "PBEsol": 10.65, "RPBE": 10.07, "optB86b-vdW": 10.22}, "highest saddle over the guest's own element, eV": {"r²SCAN": 12.56, "PBEsol": 12.77, "RPBE": 12.06, "optB86b-vdW": 12.33}, "directions": "That barrier is for travel within the (0 0 1) plane or any equivalent.", "migration barrier in all three dimensions, eV": {"r²SCAN": 2.79, "PBEsol": 2.64, "RPBE": 2.7, "optB86b-vdW": 2.66}, "with the guest never resting on a host atom's site": {"lowest such form over the lowest of all, eV": {"PBEsol": 1.28, "RPBE": 1.13, "optB86b-vdW": 1.2}, "migration barrier from that form, eV": {"PBEsol": 1.2, "RPBE": 1.47, "optB86b-vdW": 1.29}}}, "rates": {"about": "Each is log₁₀ of a rate in s⁻¹, as ν exp(−E/kT) with that functional's energy. ν is 12 THz, the frequency in a sine-shaped well of the limiting hop's r²SCAN height, length and mass. That leaves out the entropy and the number of equivalent hops, which can add two or more decades, and an error of 0.1 eV is 0.75 decades at 400 °C.", "one interstitial's passages over the highest saddle": {"100 °C": {"r²SCAN": -15.9, "PBEsol": -15.6, "RPBE": -13.7, "optB86b-vdW": -15.4}, "400 °C": {"r²SCAN": -3.0, "PBEsol": -2.8, "RPBE": -1.8, "optB86b-vdW": -2.7}, "800 °C": {"r²SCAN": 3.0, "PBEsol": 3.1, "RPBE": 3.8, "optB86b-vdW": 3.2}}}, "the lowest form, in r²SCAN": {"form": "The guest is on a site of B, 0.05 Å from its centre. Empty or shared site: B (1.7 Å from the guest). An atom of B (2.1 Å from the guest) lies off the sites, 1.56 Å from an atom of B. An atom of B (2.1 Å from the guest) lies off the sites, 1.56 Å from an atom of B.", "guest's nearest atoms' distances, Å": {"B": [2.03, 2.03, 2.06, 2.06]}, "guest's moment, μB": 0.0, "relaxation volume, Å³": 27.9, "atoms around the guest (x y z from it, Å)": "B 1.72 1.08 0.00; B -1.72 1.08 0.00; B 0.00 -1.90 0.78; B 0.00 -1.90 -0.78; Nb 0.00 1.92 1.82; Nb 0.00 1.92 -1.82; Nb 1.64 -0.86 1.92; Nb 1.64 -0.86 -1.92; Nb -1.64 -0.86 1.92; Nb -1.64 -0.86 -1.92; B 1.45 -2.62 0.00; B -1.45 -2.62 0.00; B 3.12 0.06 0.00; B -3.12 0.06 0.00; B 1.58 2.79 0.00; B -1.58 2.79 0.00; B 0.00 0.06 3.40; B 0.00 0.06 -3.40; B 3.04 -1.72 0.00; B -3.04 -1.72 0.00"}, "the highest saddle, in r²SCAN": {"on a hop in which": "an atom of B moves 1.87 Å and an atom of B moves 1.02 Å", "guest's nearest atoms' distances, Å": {"B": [2.15, 2.17, 2.25, 2.32, 2.33, 2.41], "Nb": [2.56, 2.56, 2.57, 2.64]}, "guest's moment, μB": 0.0, "relaxation volume, Å³": 30.4}, "path": {"about": "Energies here are r²SCAN's with the quicker settings, over form A, which is the lowest with the final ones. These hops can be repeated without end, and each round advances the guest by 1.55 Å along [1 0 0] on average.", "forms": {"A": {"energy, eV": 0.0, "form": "The guest is on a site of B, 0.05 Å from its centre. Empty or shared site: B (1.7 Å from the guest). An atom of B (2.1 Å from the guest) lies off the sites, 1.56 Å from an atom of B. An atom of B (2.1 Å from the guest) lies off the sites, 1.56 Å from an atom of B."}, "B": {"energy, eV": 0.28, "form": "The guest is on a site of B, 0.1 Å from its centre. An atom of B (2.0 Å from the guest) lies off the sites, 1.66 Å from an atom of B."}, "C": {"energy, eV": 0.52, "form": "The guest is on a site of B, 0.08 Å from its centre. An atom of B (2.1 Å from the guest) lies off the sites, 1.59 Å from an atom of B."}, "D": {"energy, eV": 0.33, "form": "The guest is on a site of B, 0.05 Å from its centre. Empty or shared site: B (1.8 Å from the guest). An atom of B (2.0 Å from the guest) lies off the sites, 1.51 Å from an atom of B. An atom of B (2.0 Å from the guest) lies off the sites, 1.51 Å from an atom of B."}, "E": {"energy, eV": 0.61, "form": "The guest is on a site of B, 0.19 Å from its centre. An atom of B (2.1 Å from the guest) lies off the sites, 1.54 Å from an atom of B."}, "F": {"energy, eV": 1.5, "form": "The guest lies off the sites, 0.87 Å from the nearest. Empty or shared sites: B (0.9 Å from the guest), B (0.9 Å from the guest). An atom of B (2.2 Å from the guest) lies off the sites, 1.56 Å from an atom of B. An atom of B (2.2 Å from the guest) lies off the sites, 1.56 Å from an atom of B."}}, "hops": [{"from": "A", "to": "B", "in which": "an atom of B moves 0.7 Å and an atom of B moves 0.61 Å", "top, eV": 0.52}, {"from": "B", "to": "C", "in which": "an atom of B moves 1.66 Å", "top, eV": 0.98}, {"from": "C", "to": "B", "in which": "an atom of B moves 1.66 Å", "top, eV": 0.98}, {"from": "B", "to": "A", "in which": "an atom of B moves 0.7 Å and an atom of B moves 0.61 Å", "top, eV": 0.52}, {"from": "A", "to": "D", "in which": "an atom of B moves 1.09 Å and an atom of B moves 1.09 Å", "top, eV": 1.16}, {"from": "D", "to": "E", "in which": "an atom of B moves 0.87 Å and an atom of B moves 0.77 Å", "top, eV": 0.8}, {"from": "E", "to": "F", "in which": "an atom of B moves 1.87 Å and an atom of B moves 1.02 Å", "top, eV": 2.19}, {"from": "F", "to": "F", "in which": "an atom of B moves 1.5 Å and an atom of B moves 1.5 Å", "top, eV": 1.86}, {"from": "F", "to": "E", "in which": "an atom of B moves 1.87 Å and an atom of B moves 1.02 Å", "top, eV": 2.19}, {"from": "E", "to": "D", "in which": "an atom of B moves 0.87 Å and an atom of B moves 0.77 Å", "top, eV": 0.8}, {"from": "D", "to": "A", "in which": "an atom of B moves 1.09 Å and an atom of B moves 1.09 Å", "top, eV": 1.16}]}, "notes_on_the_results": {"doubts": ["In r²SCAN this ideal crystal would gain by forming vacancies at any chemical potentials, so a real one probably differs from it, and nothing is given for an equilibrium.", "The search stopped with hops still untried that might give a lower path."]}, "run_times": ["r²SCAN relaxation of the perfect supercell, in our DFT code (192 atoms): 84 s on 16 vCPUs (AMD EPYC).", "r²SCAN single points at the full cutoff, on the fine mesh with a search for lower electronic states, and on the coarse mesh, in our DFT code (192 atoms): 821 s on 16 vCPUs (AMD EPYC).", "single points in PBEsol, RPBE, optB86b-vdW, in our DFT code (192 atoms): 158 s on 8 vCPUs (AMD EPYC).", "relaxations of a reference crystal or molecule in each functional, in our DFT code, 8 runs (1 to 36 atoms): 4 to 49 s each on 8 vCPUs (AMD EPYC).", "a search for forms and paths with the learned potential PET-OMat-S 1.0, which only proposes structures (193 atoms): 6,941 s on 8 vCPUs (AMD EPYC).", "a stretch of the search for the lowest path, which is many r²SCAN relaxations and elastic bands, in our DFT code, 10 runs (193 atoms): 2,702 to 6,104 s each on 16 vCPUs (AMD EPYC, Intel Xeon).", "a stretch of the search for the lowest path, which is many r²SCAN relaxations and elastic bands, in our DFT code (193 atoms): 168 s on one H100.", "r²SCAN single points at the full cutoff, on the fine mesh with a search for lower electronic states, and on the coarse mesh, in our DFT code, 9 runs (193 atoms): 33 to 46 s each on one H100.", "single points in PBEsol, RPBE, optB86b-vdW, in our DFT code (193 atoms): 69 s on one H100.", "single points in HSE06, in our DFT code (193 atoms): 63 s on one H100."]}